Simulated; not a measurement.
{"title": "The binding of As–As pairs in NiSi", "host": {"structure": "MnP type", "space_group": "Pnma (62)", "sites_in_the_supercell": 96, "its_shortest_side_Å": 11.1}, "method": "Plane-wave PAW DFT in VASP 6.6.1, at 0 K and with no zero-point energy, in one periodic supercell of the ideal crystal. The learned potential PET-MAD proposed starts, and r²SCAN relaxed them. PBEsol and RPBE are single points on those structures, scaled to each one's own volume, and might themselves prefer others. All three share r²SCAN's corrections for a denser k-mesh and for elastic images. Relaxations were at a fixed lattice, at 420 eV on a 3×3×3 Γ-centred mesh. The pairs' began shaken, and any symmetry that they nearly ended with was then made exact. The guests' values are from final single points at 500 eV, on a 4×4×4 shifted mesh, with Gaussian smearing of 0.2 eV extrapolated to none. The denser mesh is 6×6×6 shifted, with r²SCAN's density held, so VASP warns of its stress and forces, which aren't used. The ratios of the host's axes are r²SCAN's in our DFT code, another code. The potential relaxed 26 placings of the pair, and r²SCAN 3 of those: the nearest few, and the potential's lowest. So a lower form, or a bound one further apart, can have been missed. Sites are compared without the correction for images, in the limit where the host is rich in Si, and another composition can favour another site. No run with a guest had spin.", "definitions": "A binding energy is the total energy of the two lone guests' cells, less that of the pair's cell and the perfect one, so it's positive where they attract. It's corrected for each cell's elastic energy with its periodic images, by point dipoles in an anisotropic continuum, from r²SCAN's stresses and stiffness in all three methods. Each guest is on the site that r²SCAN found lowest for it alone, of those listed as tried, and may shift in a pair. Only the lowest place of each sort is given, and another, such as a second kind of void, can lie within 0.03 eV. The host lacks only the atoms that the guests replace. No further vacancy, antisite or third guest takes part, and nothing precipitates, though any of those may lie far lower. Spins are collinear, with no spin–orbit coupling. A relaxation volume is that by which the free crystal would swell, and a moment is that in the atom's own sphere. A guest's neighbours are the host's atoms up to 0.35 Å beyond its nearest. A lone guest's offset of under 0.1 Å from its site may only be left from a shaken start.", "lab_check": "Pairs in compounds haven't been checked against measurements.", "known_errors": "The cell's size is probably the largest error. Going from 108 to 256 atoms moved r²SCAN's binding energy of the closest pair by 0.004 eV (2%) for Al–Al in Cu and 0.005 (10%) for Cu–Cu in Al, but by 0.08 (48%) for Ti–O in Al, whose greatest fell by 0.06 (60%). So one of under about 0.1 eV may be the cell's, even where the methods agree. Relaxing at the coarser settings can leave 0.02 eV, which is 20% of a weak binding of 0.1 eV. In five cases, denser meshes moved r²SCAN's by up to 0.024 eV (at most 14% of a case's largest), and the other two methods', with the shared correction, by up to 0.04 (at most 42%). In two, a higher cutoff with harder datasets moved them by up to 0.008 eV (5%). Those tests moved a lone guest's relaxation volume by up to 1.3 Å³ (20%). A harder search with the same potential, from another seed, found no lower pair in 6 of 6 cases. All these tests were in Al or Cu, but for one of the self-consistent mesh in Mo. Halving the smearing moves a binding energy by 0.005 eV on average (5% of a weak one), and by up to 0.025. No second code has repeated these values.", "host's_volume_per_atom_Å³": {"r²SCAN": 11.9, "PBEsol": 11.84, "RPBE": 12.47}, "lone_guests_in_r²SCAN": {"As": {"site": "in place of Si", "other_sites_tried_eV_above_it": {"in place of Ni": 2.45, "started between the sites, but a host atom then left its own site": 3.16}, "neighbours_Å": "1 Ni at 2.29, 2 Ni at 2.34, 1 Ni at 2.39, 2 Ni at 2.41", "off_its_site_Å": 0.02, "Bader_charge": -0.12, "relaxation_volume_Å³": 3.9, "principal_elastic_dipoles_eV": [3.9, 4.6, 4.7]}}, "pairs": [{"distance_Å": 2.8, "binding_energy_eV": {"r²SCAN": 0.011, "PBEsol": 0.002, "RPBE": 0.014}, "of_which_the_corrections_eV": {"for_images": 0.01, "to_the_densest_mesh": 0.002}, "r²SCAN": {"their_sites'_distance_Å": 2.65, "shared_neighbours": 2, "change_in_relaxation_volume_Å³": 0.3, "host's_largest_move_Å": 0.06, "first As": {"neighbours_Å": "1 Ni at 2.28, 1 Ni at 2.33, 2 Ni at 2.37, 1 Ni at 2.40, 1 Ni at 2.44", "off_its_site_Å": 0.08, "Bader_charge": -0.09}, "second As": {"neighbours_Å": "1 Ni at 2.28, 1 Ni at 2.33, 2 Ni at 2.37, 1 Ni at 2.40, 1 Ni at 2.44", "off_its_site_Å": 0.08, "Bader_charge": -0.09}}}, {"distance_Å": 3.19, "binding_energy_eV": {"r²SCAN": 0.027, "PBEsol": 0.021, "RPBE": 0.027}, "of_which_the_corrections_eV": {"for_images": 0.008, "to_the_densest_mesh": 0.004}, "r²SCAN": {"their_sites'_distance_Å": 3.16, "shared_neighbours": 2, "change_in_relaxation_volume_Å³": 0.0, "host's_largest_move_Å": 0.06, "first As": {"neighbours_Å": "1 Ni at 2.29, 2 Ni at 2.36, 1 Ni at 2.39, 2 Ni at 2.41", "off_its_site_Å": 0.03, "Bader_charge": -0.13}, "second As": {"neighbours_Å": "1 Ni at 2.29, 2 Ni at 2.35, 1 Ni at 2.38, 2 Ni at 2.44", "off_its_site_Å": 0.03, "Bader_charge": -0.13}}}, {"distance_Å": 3.77, "binding_energy_eV": {"r²SCAN": 0.009, "PBEsol": 0.0, "RPBE": 0.005}, "of_which_the_corrections_eV": {"for_images": 0.009, "to_the_densest_mesh": 0.004}, "r²SCAN": {"their_sites'_distance_Å": 3.8, "shared_neighbours": 2, "change_in_relaxation_volume_Å³": 0.1, "host's_largest_move_Å": 0.08, "first As": {"neighbours_Å": "1 Ni at 2.30, 2 Ni at 2.34, 1 Ni at 2.40, 1 Ni at 2.41, 1 Ni at 2.43", "off_its_site_Å": 0.02, "Bader_charge": -0.13}, "second As": {"neighbours_Å": "1 Ni at 2.30, 2 Ni at 2.34, 1 Ni at 2.40, 1 Ni at 2.41, 1 Ni at 2.43", "off_its_site_Å": 0.02, "Bader_charge": -0.13}}}], "greatest_binding_energy_of_these_eV": {"r²SCAN": 0.027, "PBEsol": 0.021, "RPBE": 0.027}, "the_methods'_agreement": {"the_closest_form": "is within 0.02 eV of no binding in r²SCAN, PBEsol and RPBE", "each_method's_lowest_form": "attracts in r²SCAN, PBEsol and RPBE", "methods_that_prefer_another_form_than_r²SCAN's_by_over_0.02_eV": "none"}, "pairing_constant": {"about": "The number of pairs over the product of the lone guests' numbers, all three counted per host atom, in a dilute solution at equilibrium. It's summed over the listed forms that bind, each by its number of orientations, and has no vibrational or magnetic entropy, so it's good only to an order of magnitude at best. It's less sure where a lone guest rattles on its site, as F does in Cu, whose 24 orientations could as well count as one. The guests may not move fast enough to reach it.", "log10_at_100_°C": {"r²SCAN": 1.0, "PBEsol": 0.8, "RPBE": 1.0}, "log10_at_400_°C": {"r²SCAN": 0.9, "PBEsol": 0.7, "RPBE": 0.9}}, "atoms_near_r²SCAN's_lowest_pair_Å": "As 0.00 0.00 0.00; As -2.58 0.00 1.88; Ni 1.68 0.00 -1.55; Ni -0.88 0.00 3.42; Ni -3.56 1.69 0.58; Ni -3.56 -1.69 0.58; Ni -0.98 1.73 1.27; Ni -0.98 -1.73 1.27; Ni -3.48 0.00 4.08; Ni -0.92 0.00 -2.21; Ni 1.60 1.71 0.61; Ni 1.60 -1.71 0.61; Si -4.46 1.70 2.82; Si -4.46 -1.70 2.82; Si -1.90 1.70 -0.96; Si -1.90 -1.70 -0.96; Si 2.53 0.00 1.87; Si -5.16 0.00 -0.02; Si -1.85 1.68 4.67; Si -1.85 -1.68 4.67; Si 0.71 1.68 -2.80; Si 0.71 -1.68 -2.80; Si 0.71 1.68 2.81; Si 0.71 -1.68 2.81; Si -2.59 -3.36 1.86; Si -2.59 3.36 1.86; Si -0.03 -3.37 -0.01; Si -0.03 3.37 -0.01", "run_times": ["a reference's energy against its size, by r²SCAN in VASP, 3 runs (4 to 8 atoms): 200 to 847 s each on 32 vCPUs (AMD EPYC).", "a reference's energy against its size, by PBEsol in VASP (8 atoms): 581 s on 32 vCPUs (AMD EPYC).", "a reference's energy against its size, by RPBE in VASP (8 atoms): 678 s on 32 vCPUs (AMD EPYC).", "a relaxation by r²SCAN at the quick settings, in VASP, 12 runs (96 to 97 atoms): 2,507 to 17,370 s each on 32 vCPUs (AMD EPYC, Intel Xeon).", "the strained host, for its stiffness, by r²SCAN in VASP, 6 runs (8 atoms): 1,081 to 1,292 s each on 32 vCPUs (AMD EPYC).", "tests of the perfect cell for a distortion and a moment, by r²SCAN in VASP (96 atoms): 10,578 s on 32 vCPUs (AMD EPYC).", "a single point by r²SCAN at the final settings, and on a denser mesh with its density held, in VASP, 7 runs (96 to 97 atoms): 3,361 to 15,294 s each on 32 vCPUs (AMD EPYC, Intel Xeon).", "a search with the learned potential PET-MAD, 5 runs: 46 to 203 s each on 8 vCPUs (AMD EPYC, Intel Xeon).", "a single point by PBEsol at the final settings, in VASP, 5 runs (96 atoms): 637 to 2,076 s each on 32 vCPUs (AMD EPYC, Intel Xeon).", "a single point by RPBE at the final settings, in VASP, 5 runs (96 atoms): 925 to 3,243 s each on 32 vCPUs (AMD EPYC, Intel Xeon)."]}